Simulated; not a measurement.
{"formula": "Al(OH)2At·2H2O", "space_group": "C2/c", "property": "phonon spectrum", "method": {"name": "harmonic phonons by finite displacements in r²SCAN+rVV10", "program": "The DFT code for the forces and phonopy 4.13 for the interpolation, with our own scripts for the force constants and sums", "known_error": "In our tests of r²SCAN on insulators without moments, the highest optical frequency at Γ, without any longitudinal shift, was typically 1.3% from the measured one (91 crystals) and the entropy at 298 K 1.2% (62), with nine in ten within about 6 and 4%, but one soft polar mode was 30% too low."}, "notes": ["The force constants are from frozen waves at 6 distinct wavevectors, on a superlattice that is at least 10 Å across.", "The LO–TO splitting is from Born charges and ε∞ found by perturbation theory with r²SCAN.", "The optical frequencies at Γ are without the shift of the longitudinal modes.", "The sums over the modes are given whether or not the crystal survives to each temperature, and leave out anharmonicity and thermal expansion.", "An instability between the calculated wavevectors could be missed, as could a weak one to a uniform strain.", "The Debye temperature is that of a Debye spectrum with the same mean frequency, and can lie far from the usual one, which rests on the sound waves.", "The dispersion's lines are in the reciprocal axes of the conventional cell, and run from Γ up to the wave that doubles the primitive cell. A point with * is interpolated, which is least sure for the lowest branches, and can make a real mode imaginary. At ζ = 0 the longitudinal modes have their shift for that direction.", "Wavevectors q are in the reciprocal axes of the conventional cell. After ≡ comes the shortest equivalent one.", "The vibrations are calculated without spin–orbit coupling, which can shift them with such heavy atoms.", "The remaining notes are on the crystal's structure and ground state.", "Nearly all the compounds of At from which the hull is built are copies of like elements' compounds, so a missing competing phase is likelier than usual.", "Spin–orbit coupling, left out unless a result names it, is strong in At. In our r²SCAN tests it raised four astatides' formation energies by 0.2 eV per At atom, lowered KAtF₄'s by as much, and narrowed the astatides' gaps by up to 0.9 eV.", "The gap in r²SCAN+rVV10 is typically 20 to 30% too narrow, by our tests.", "With spin–orbit coupling a gap in r²SCAN+rVV10 is usually too narrow, so it needn't be nearer the real one than the gap without."], "caution": "Some of these results are doubtful; see the notes after them.", "values": {"has_imaginary_modes": null, "highest_frequency_cm-1": 3741, "optical_frequencies_at_gamma_cm-1": [23, 44, 56, 68, 72, 87, 105, 133, 176, 180, 181, 205, 206, 211, 261, 266, 268, 302, 303, 319, 319, 347, 355, 368, 370, 381, 406, 408, 418, 421, 454, 479, 497, 511, 518, 528, 571, 574, 586, 610, 614, 625, 635, 659, 692, 704, 731, 741, 776, 907, 927, 938, 954, 1612, 1621, 1625, 1629, 3369, 3375, 3399, 3402, 3498, 3502, 3527, 3540, 3693, 3703, 3720, 3726], "highest_longitudinal_frequency_at_gamma_cm-1": 3741, "frequencies_at_zone_boundary_cm-1": {"q = (1/2, 1/2, 0)": [19, 32, 34, 40, 53, 59, 63, 77, 82, 108, 133, 172, 179, 182, 202, 208, 212, 264, 270, 271, 301, 312, 318, 321, 339, 356, 366, 384, 386, 412, 414, 414, 432, 455, 464, 491, 512, 522, 556, 571, 582, 582, 611, 622, 631, 637, 654, 696, 705, 730, 733, 776, 905, 930, 940, 954, 1619, 1621, 1626, 1630, 3373, 3375, 3403, 3408, 3507, 3513, 3534, 3545, 3699, 3713, 3728, 3728], "q = (1, 0, 0) ≡ (0, 1, 0)": [24, 32, 32, 36, 39, 45, 63, 75, 89, 109, 128, 174, 175, 184, 199, 213, 213, 266, 267, 270, 302, 319, 321, 323, 326, 356, 369, 385, 391, 394, 414, 415, 460, 469, 475, 479, 515, 540, 554, 565, 574, 605, 609, 611, 617, 648, 649, 701, 710, 733, 742, 762, 907, 929, 933, 959, 1613, 1622, 1627, 1631, 3370, 3375, 3393, 3442, 3498, 3502, 3525, 3553, 3693, 3704, 3723, 3734], "q = (1, 0, 1/2)": [29, 29, 35, 35, 52, 52, 73, 73, 123, 123, 162, 162, 192, 192, 213, 213, 236, 236, 272, 272, 280, 280, 327, 327, 356, 356, 364, 364, 415, 415, 427, 427, 433, 433, 457, 457, 523, 523, 562, 562, 582, 582, 610, 610, 634, 634, 682, 682, 713, 713, 748, 748, 930, 930, 955, 955, 1615, 1615, 1631, 1631, 3383, 3383, 3396, 3396, 3501, 3501, 3536, 3536, 3702, 3702, 3718, 3718], "q = (0, 0, 1/2)": [32, 32, 41, 41, 50, 50, 74, 74, 122, 122, 160, 160, 188, 188, 215, 215, 240, 240, 274, 274, 281, 281, 327, 327, 356, 356, 356, 356, 408, 408, 425, 425, 431, 431, 460, 460, 536, 536, 564, 564, 573, 573, 615, 615, 629, 629, 682, 682, 714, 714, 740, 740, 929, 929, 955, 955, 1615, 1615, 1634, 1634, 3383, 3383, 3399, 3399, 3501, 3501, 3536, 3536, 3703, 3703, 3719, 3719], "q = (1/2, 1/2, 1/2)": [35, 36, 39, 40, 52, 58, 72, 73, 119, 125, 159, 163, 187, 192, 215, 215, 235, 239, 273, 274, 279, 281, 327, 329, 355, 356, 368, 382, 395, 406, 420, 425, 430, 438, 452, 458, 524, 537, 553, 567, 569, 592, 607, 620, 624, 637, 680, 683, 713, 714, 744, 751, 928, 931, 953, 956, 1616, 1623, 1626, 1634, 3379, 3387, 3391, 3399, 3501, 3508, 3526, 3541, 3699, 3700, 3719, 3720]}, "dispersion_cm-1": {"(ζ, 0, 0)": {"ζ = 0": [0, 0, 0, 23, 44, 56, 68, 72, 89, 105, 148, 176, 180, 181, 205, 206, 211, 261, 266, 268, 303, 308, 319, 319, 347, 356, 368, 370, 383, 406, 408, 418, 421, 456, 479, 497, 511, 518, 549, 571, 574, 586, 610, 625, 626, 635, 659, 692, 704, 731, 741, 792, 907, 928, 938, 954, 1616, 1621, 1625, 1629, 3375, 3375, 3399, 3402, 3502, 3527, 3536, 3540, 3693, 3720, 3726, 3739], "ζ = 1/2*": [22, 28, 36, 42, 52, 57, 65, 75, 81, 107, 135, 172, 178, 181, 202, 209, 212, 265, 269, 270, 305, 307, 319, 320, 339, 356, 369, 377, 389, 411, 414, 417, 431, 455, 464, 491, 511, 529, 555, 568, 574, 591, 608, 618, 632, 637, 654, 696, 705, 731, 732, 777, 906, 930, 939, 953, 1620, 1620, 1627, 1629, 3369, 3380, 3401, 3409, 3508, 3512, 3534, 3546, 3699, 3716, 3718, 3737], "ζ = 1": [24, 32, 32, 36, 39, 45, 63, 75, 89, 109, 128, 174, 175, 184, 199, 213, 213, 266, 267, 270, 302, 319, 321, 323, 326, 356, 369, 385, 391, 394, 414, 415, 460, 469, 475, 479, 515, 540, 554, 565, 574, 605, 609, 611, 617, 648, 649, 701, 710, 733, 742, 762, 907, 929, 933, 959, 1613, 1622, 1627, 1631, 3370, 3375, 3393, 3442, 3498, 3502, 3525, 3553, 3693, 3704, 3723, 3734]}, "(0, ζ, 0)": {"ζ = 0": [0, 0, 0, 23, 44, 56, 68, 76, 87, 105, 133, 176, 181, 182, 205, 205, 211, 261, 266, 272, 302, 319, 319, 328, 347, 355, 368, 370, 381, 406, 413, 418, 428, 454, 486, 497, 511, 528, 541, 571, 586, 599, 610, 614, 635, 635, 659, 692, 704, 731, 746, 776, 907, 927, 938, 960, 1612, 1621, 1627, 1629, 3369, 3375, 3399, 3442, 3498, 3502, 3527, 3548, 3693, 3703, 3726, 3726], "ζ = 1/2*": [16, 25, 26, 27, 41, 49, 68, 76, 88, 107, 130, 175, 177, 184, 202, 209, 212, 263, 265, 272, 302, 319, 319, 328, 333, 360, 366, 376, 388, 401, 413, 416, 442, 460, 483, 488, 513, 539, 541, 571, 580, 603, 608, 615, 624, 640, 657, 697, 705, 732, 744, 770, 907, 928, 936, 959, 1613, 1621, 1627, 1630, 3367, 3377, 3396, 3442, 3498, 3502, 3526, 3550, 3693, 3704, 3723, 3731], "ζ = 1": [24, 32, 32, 36, 39, 45, 63, 75, 89, 109, 128, 174, 175, 184, 199, 213, 213, 266, 267, 270, 302, 319, 321, 323, 326, 356, 369, 385, 391, 394, 414, 415, 460, 469, 475, 479, 515, 540, 554, 565, 574, 605, 609, 611, 617, 648, 649, 701, 710, 733, 742, 762, 907, 929, 933, 959, 1613, 1622, 1627, 1631, 3370, 3375, 3393, 3442, 3498, 3502, 3525, 3553, 3693, 3704, 3723, 3734]}, "(0, 0, ζ)": {"ζ = 0": [0, 0, 0, 23, 44, 56, 71, 72, 92, 105, 133, 176, 180, 181, 205, 205, 211, 261, 266, 268, 303, 303, 319, 319, 347, 361, 368, 370, 382, 406, 408, 418, 421, 456, 479, 497, 511, 518, 532, 571, 574, 605, 610, 625, 635, 639, 659, 692, 704, 731, 741, 780, 907, 938, 949, 954, 1614, 1621, 1625, 1629, 3375, 3399, 3402, 3402, 3499, 3502, 3527, 3540, 3693, 3720, 3725, 3726], "ζ = 1/4*": [26, 33, 33, 39, 44, 54, 66, 83, 114, 115, 152, 170, 186, 188, 200, 200, 223, 248, 254, 271, 288, 305, 323, 330, 350, 354, 354, 369, 394, 412, 418, 422, 436, 451, 464, 465, 517, 543, 545, 557, 572, 600, 609, 628, 632, 635, 665, 690, 705, 726, 742, 755, 917, 939, 951, 952, 1615, 1618, 1631, 1632, 3372, 3396, 3402, 3402, 3500, 3501, 3529, 3541, 3698, 3715, 3717, 3725], "ζ = 1/2": [32, 32, 41, 41, 50, 50, 74, 74, 122, 122, 160, 160, 188, 188, 215, 215, 240, 240, 274, 274, 281, 281, 327, 327, 356, 356, 356, 356, 408, 408, 425, 425, 431, 431, 460, 460, 536, 536, 564, 564, 573, 573, 615, 615, 629, 629, 682, 682, 714, 714, 740, 740, 929, 929, 955, 955, 1615, 1615, 1634, 1634, 3383, 3383, 3399, 3399, 3501, 3501, 3536, 3536, 3703, 3703, 3719, 3719]}}, "density_of_states": {"bin_width_cm-1": 200, "percent_of_modes": [20, 20, 18, 14, 6, 0, 0, 0, 6, 0, 0, 0, 0, 0, 0, 0, 4, 7, 6]}, "mean_frequency_cm-1": 996, "mean_frequency_by_element_cm-1": {"Al": 427, "O": 463, "H": 1605, "At": 45}, "debye_temperature_of_the_mean_frequency_K": 1911, "widest_gap_cm-1": 1732, "branch_groups": [{"branches": 36, "range_cm-1": [0, 497], "kinetic_energy_percent": {"O": 46, "H": 28, "At": 17}}, {"branches": 16, "range_cm-1": [510, 792], "kinetic_energy_percent": {"H": 48, "O": 36, "Al": 17}}, {"branches": 4, "range_cm-1": [905, 960], "kinetic_energy_percent": {"H": 83, "O": 15}}, {"branches": 4, "range_cm-1": [1612, 1635], "kinetic_energy_percent": {"H": 93}}, {"branches": 4, "range_cm-1": [3367, 3442], "kinetic_energy_percent": {"H": 94}}, {"branches": 4, "range_cm-1": [3498, 3553], "kinetic_energy_percent": {"H": 94}}, {"branches": 4, "range_cm-1": [3693, 3741], "kinetic_energy_percent": {"H": 94}}], "zero_point_energy_meV_per_atom": 185.3, "vibrational_free_energy_meV_per_atom": {"50 K": 185, "100 K": 183, "200 K": 174, "298 K": 160, "600 K": 91, "1000 K": -43}, "vibrational_entropy_J_per_K_mol_atoms": {"50 K": 2.5, "100 K": 5.5, "200 K": 11.1, "298 K": 16.0, "600 K": 27.2, "1000 K": 37.0}, "isochoric_heat_capacity_J_per_K_mol_atoms": {"50 K": 3.1, "100 K": 5.8, "200 K": 10.7, "298 K": 13.8, "600 K": 18.0, "1000 K": 20.2}, "isochoric_specific_heat_at_298_K_J_per_g_K": 0.541, "mean_on_site_force_constant_N_per_m": {"Al": 364, "O": 530, "H": 263, "At": 34}, "rms_displacement_along_one_axis_at_298_K_Å": null, "rms_displacement_along_one_axis_at_0_K_Å": null, "rms_displacement_by_axis_at_298_K_Å": null}, "structure": {"cell": {"a": 9.721, "b": 13.589, "c": 5.179, "beta": 121.34}, "sites": [["Al", "4e", 0, 0.0484, 0.25], ["O", "8f", 0.119, 0.0392, 0.6668], ["O", "8f", 0.1364, 0.1588, 0.2749], ["H", "8f", 0.0894, 0.2109, 0.1211], ["H", "8f", 0.2182, 0.0719, 0.8081], ["H", "8f", 0.2412, 0.1443, 0.3007], ["At", "4e", 0, 0.6439, 0.25]], "relaxed_in": "r²SCAN+rVV10", "starting_structure": "a guess, made by putting other elements into another crystal's structure, with its cell estimated from like compounds, by learned potentials and a fit to DFT's volumes"}, "ground_state": {"method": "r²SCAN+rVV10", "program": "dft", "energy_above_hull_meV_per_atom": 0, "magnetic_order": "none"}, "notes_on_the_results": {"notes": ["The zone's boundary is listed only where a wave doubles the cell. The softest mode there has 70% of its kinetic energy on At and 20% on O.", "A mode at Γ or on the zone's boundary is too soft, beside the calculation's noise, to be sure of its frequency or that it's real, so the displacements are unsettled and may be far off, and the sums at 50 to 200 K are less sure than the rest."]}, "run_times": {"this_property": ["r²SCAN+rVV10 single point (24 atoms, 48 k-points): 2.5 min on 4 vCPUs (Intel Xeon).", "r²SCAN+rVV10 single point, 167 runs: from 61 s (24 atoms, 48 k-points) to 3.9 min (48 atoms, 24 k-points) on 16 vCPUs (Intel Xeon), summing to 6.4 h.", "r²SCAN DFPT permittivity and Born charges with their ground state (24 atoms, 45 k-points, 96-point k-mesh for the field's response in a reduced basis, 288-point k-mesh for the sum of the electric susceptibility): 2.5 min on 16 vCPUs (Intel Xeon).", "phonopy, phonon spectrum and thermal properties from given force constants (24 atoms): 33 s on 4 vCPUs (Intel Xeon).", "phonopy, phonon density of states from given force constants (24 atoms): 13 s on 4 vCPUs (Intel Xeon).", "phonopy, phonon dispersion from given force constants (24 atoms): 2 s on 4 vCPUs (Intel Xeon).", "Together these used 104 vCPU-hours."]}}